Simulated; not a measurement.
{"reaction": "BCl3 + CH3SH → BCl2SCH3 + HCl", "what": "Protolysis in the gas: the CH3S of CH3SH takes the place of Cl on B, and that leaves with its H.", "about": "One reaction of two uncharged molecules in the gas. The first is a precursor for atomic layer or chemical vapour deposition, a fragment of one or the product of its earlier exchanges, and the other a co-reactant, etchant, by-product or radical that it may meet. Such reactions run where doses overlap, and are only analogues of those on a surface. The reaction was listed by rule, so the same pair may react faster in another way, and its molecules may never have been made. Each is taken as a monomer, though some, such as BH3 and many of Al's, dimerise. Formulas show which atoms are joined, and no multiple bonds.", "method": {"program": "PySCF 2.15.1, in Gaussian basis sets with density fitting. Elements beyond Kr have scalar-relativistic core potentials, and lighter ones no relativity.", "search": "The learned potential OrbMol-v2 searched each molecule's shapes, conformers and spins. It sought the path from random guesses with the bonds half made, and by drawing the free molecules together, and followed each saddle down on both sides. Isomers of one complex are taken to interconvert freely.", "structures": "The lowest few forms of each molecule and the lowest path's saddles were relaxed in ωB97X-D3(BJ), in def2-TZVP with def2-SVP on C and H. So were that path's intermediates, and the reactants' complex and the deepest one where the potential binds them by over 34 kJ/mol, in one whole spin. That functional also gave the harmonic vibrations (by finite differences), the dipoles, the Mayer bond orders and the Hirshfeld charges, whose free atoms are spherical, spin-restricted Hartree–Fock ones.", "energies": "Single points on those structures in def2-TZVPD, with no counterpoise correction. ωB97M-V is the main method, and each molecule has the spin that is lowest in it. Open shells are unrestricted, and so is a singlet saddle, pair's complex or molecule with a partly filled d shell, where ωB97X-D3(BJ) finds that lower. Those states were tested for stability only in that functional, from which the others start. The d⁰ molecules of Cr, Ru and Os were tested too, unless a doubt says otherwise, but are taken as open shells only where all four functionals prefer that by 8 kJ/mol or more, since exact exchange favours it. Other singlet molecules are restricted and untested. r²SCAN has no exact exchange, and usually puts barriers too low. Spin–orbit coupling is left out, but for the levels of free O, OH and halogen atoms, which are from separate first-order PBE0 runs in our DFT code.", "CCSD(T)": "On restricted Hartree–Fock orbitals with a frozen core, in def2-TZVPP, plus MP2's change on going to def2-QZVPP. It isn't extrapolated to a complete basis. Transition metals' outer s and p shells, and the d shells of Ga to Br and In to I, are correlated in these valence bases with no counterpoise correction, which overbinds their saddles and complexes (by up to 26 kJ/mol, or 39%, in a few tests in MP2).", "thermal_terms": "Ideal gases at 1 bar, of rigid rotors with unscaled harmonic vibrations, each in one conformer. The entropy of modes under about 100 cm⁻¹ is damped by Grimme's formula. All the methods share these terms.", "rates": "Transition-state theory from the free reactants over each saddle, with Eckart's tunnelling. That is in series with their meeting, as hard spheres 5 Å across, and with the products' parting, by detailed balance with such a meeting (or for a single product, with its falling apart at kT/h). They're forward rates, in the limit of high pressure, with any complex in a steady state. An error of 10 kJ/mol changes one eightfold at 300 °C. The shared entropies' error can be tenfold too, and isn't in the spread."}, "known_errors": ["Against measurements on small molecules, ωB97M-V missed three of our five marks. Its reaction enthalpies are off by 7 kJ/mol on average (8%) in 27 cases with no transition metal, which passed, and by 20 (24%) in 14 with one, which missed. Its 16 rates of abstraction are off threefold on average, which passed. Its 12 other rates are off twentyfold, and their changes between like cases by 106%, which missed. The worst are its only two of transition metals: Ti(NMe2)4 with NH3 is ten million times too slow, for no known reason, and Fe(CO)4 with H2, which changes spin, 20,000 times too fast. Its 20 activation energies are off by 7 kJ/mol (42%), which missed. In that order CCSD(T), which lacks that Ti case, is off by 6%, 16%, elevenfold, eightfold and 21%. Four more cases have no calculated rate. Nearly all the rates are of silanes and germanes, and none is of Mo, W, Ru, Rh or Ir, nor of an exchange between centres, a silylation, an addition to an oxo or a transfer of O.", "In 47 random cases with a rate, most of them small, a separate search from other random starts gave one over ten times higher in 1 (2%), by 300,000 times, and over ten times lower in 2.", "DFT refines only the potential's lowest saddle for a stage, unless that fails. "], "molecules": {"BCl3": {"spin": "singlet", "reacting_bonds": ["B–Cl 1.74 Å, order 1.33"], "charges_e": ["B +0.16"], "dipole_D": 0.0, "symmetry_number": 6}, "CH3SH": {"spin": "singlet", "reacting_bonds": ["H–S 1.34 Å, order 0.98"], "dipole_D": 1.59, "symmetry_number": 1}, "BCl2SCH3": {"spin": "singlet", "reacting_bonds": ["B–S 1.77 Å, order 1.42"], "charges_e": ["B +0.10"], "dipole_D": 2.26, "symmetry_number": 1}, "HCl": {"spin": "singlet", "reacting_bonds": ["H–Cl 1.28 Å, order 0.99"], "dipole_D": 1.26, "symmetry_number": 1}}, "reaction_enthalpy_at_298_K_kJ_mol": {"ωB97M-V": -3.3, "PW6B95-D3(BJ)": -5.6, "PBE0-D3(BJ)": -7.7, "r²SCAN-D4": -7.0, "CCSD(T)": -6.9, "range": "4.4 kJ/mol, of values near zero", "signs": "agree"}, "of_which_zero_point_kJ_mol": -2.6, "reaction_entropy_at_298_K_J_mol_K": -11.1, "ωB97M-V_reaction_free_energy_at_1_bar_kJ_mol": {"100 °C": 0.9, "200 °C": 2.1, "300 °C": 3.1, "400 °C": 4.1}, "paths": [{"whole_spin": "singlet", "tries": 192, "path": "The lowest found. A lower one may exist.", "stages": [{"saddle_between": "the reactants' complex and the products' complex, by descents in DFT", "imaginary_mode_cm-1": "993i", "enthalpy_over_the_free_reactants_at_298_K_kJ_mol": {"ωB97M-V": 66.4, "PW6B95-D3(BJ)": 61.1, "PBE0-D3(BJ)": 44.2, "r²SCAN-D4": 43.0, "CCSD(T)": 69.2, "range": "26.2 kJ/mol, 46% of their mean size", "signs": "agree"}, "of_which_zero_point_kJ_mol": -4.4, "entropy_at_298_K_J_mol_K": -157.9, "parting": ["B–Cl 2.24 Å, order 0.59", "H–S 1.65 Å, order 0.43"], "forming": ["B–S 1.91 Å, order 0.98", "H–Cl 1.53 Å, order 0.49"], "charge_on_the_first_reactants_atoms_e": -0.22, "structure_Å": "Cl 0.00 0.00 0.00; B 1.36 -0.67 -0.90; Cl 1.09 -2.00 -2.03; Cl 2.19 0.99 -2.17; C 2.94 0.45 1.25; H 2.20 0.16 2.01; H 3.93 0.54 1.71; H 2.65 1.40 0.79; S 3.04 -0.84 -0.01; H 3.16 0.21 -1.28"}], "lowest_complexes_found": [{"what": "the reactants' complex", "enthalpy_over_the_free_reactants_at_298_K_kJ_mol": {"ωB97M-V": -32.7, "PW6B95-D3(BJ)": -31.0, "PBE0-D3(BJ)": -42.8, "r²SCAN-D4": -36.2, "range": "11.8 kJ/mol, 33% of their mean size", "signs": "agree"}, "entropy_at_298_K_J_mol_K": -154.2, "parting": ["B–Cl 1.82 Å, order 1.18", "H–S 1.34 Å, order 0.94"], "forming": ["B–S 2.01 Å, order 0.77", "H–Cl 3.04 Å, order 0.00"], "charge_on_the_first_reactants_atoms_e": -0.4}]}], "rates": {"°C": [100, 200, 300, 400], "log10_rate_constant_cm3_per_molecule_and_s": {"ωB97M-V": [-23.7, -21.6, -20.2, -19.2], "PW6B95-D3(BJ)": [-22.9, -21.0, -19.8, -18.8], "PBE0-D3(BJ)": [-20.6, -19.2, -18.2, -17.5], "r²SCAN-D4": [-20.4, -19.0, -18.1, -17.4], "CCSD(T)": [-24.1, -21.9, -20.5, -19.4], "range": [3.7, 2.9, 2.4, 2.0]}, "ωB97M-V_log10_chance_per_collision": [-14.2, -12.3, -10.9, -9.9], "ωB97M-V_limited_at_300_°C_by": "a saddle", "ωB97M-V_tunnelling_factor_at_the_highest_saddle": [2.0, 1.5, 1.3, 1.2]}, "run_times": ["search over shapes, conformers and spins, with the learned potential OrbMol-v2, 4 runs (2 to 8 atoms): 10 to 22 s each on 4 vCPUs (AMD EPYC, Intel Xeon).", "ωB97X-D3(BJ) relaxations and vibrations, and single points in four functionals, in PySCF, 3 runs (2 to 6 atoms): 8 to 66 s each on 4 vCPUs (AMD EPYC).", "ωB97X-D3(BJ) relaxations and vibrations, and single points in four functionals, in PySCF (8 atoms): 119 s on 8 vCPUs (AMD EPYC).", "search for a reaction's path, with the learned potential OrbMol-v2, 2 runs (10 atoms): 110 to 341 s each on 16 vCPUs (AMD EPYC, Intel Xeon).", "ωB97X-D3(BJ) saddle search and vibrations, and single points in four functionals, in PySCF (10 atoms): 516 s on 8 vCPUs (AMD EPYC).", "ωB97X-D3(BJ) relaxation of a complex, its vibrations, and single points in four functionals, in PySCF (10 atoms): 284 s on 8 vCPUs (AMD EPYC).", "CCSD(T) in a triple-zeta basis, and MP2 in that and a quadruple-zeta one, in PySCF (10 atoms): 592 s on 16 vCPUs (AMD EPYC).", "CCSD(T) in a triple-zeta basis, and MP2 in that and a quadruple-zeta one, in PySCF, 3 runs (2 to 6 atoms): 4 to 63 s each on 4 vCPUs (AMD EPYC).", "CCSD(T) in a triple-zeta basis, and MP2 in that and a quadruple-zeta one, in PySCF (8 atoms): 364 s on 8 vCPUs (AMD EPYC)."]}